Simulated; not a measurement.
{"formula": "LaNi2Au", "space_group": "Pmma", "property": "Bader charges", "method": {"name": "r²SCAN, with Bader's analysis of the density", "program": "our DFT code", "known_error": "In our tests on over 100 crystals, our DFT code's and VASP's mean charges of an element differed by 0.01 e in the median, and by about 0.3 e at most, in perchlorates, where our DFT code's match a calculation with all the electrons."}, "notes": ["Sites are numbered by element in the order of the structure's list, and are given only where an element's atoms differ by 0.05 e or more.", "A Bader charge is not an oxidation state: in a salt it's usually smaller, and in an alloy it also counts how the atoms share the space.", "Our own script averages the atoms' charges, and gives any maximum of the density on a bond between two like atoms of a non-metal or metalloid to those atoms.", "Electrons between the atoms, as in an electride, count as an atom's unless the density has a maximum there.", "The values leave out spin–orbit coupling."], "structure": {"cell": {"a": 4.967, "b": 4.069, "c": 7.057}, "sites": [["La", "2e", 0.25, 0, 0.2971], ["Ni", "2b", 0, 0.5, 0], ["Ni", "2e", 0.25, 0, 0.9178], ["Au", "2f", 0.25, 0.5, 0.6634]], "relaxed_in": "r²SCAN", "starting_structure": "a guess, made by putting other elements into another crystal's structure, and relaxing or resizing it with learned potentials"}, "values": {"mean_charges_e": {"La": 1.49, "Ni": -0.24, "Au": -1.0}, "charges_of_unlike_sites_e": {"Ni1": -0.2, "Ni2": -0.29}, "mean_basin_volumes_Å3": {"La": 20.6, "Ni": 12.8, "Au": 25.1}}, "ground_state": {"method": "r²SCAN", "program": "our DFT code", "energy_above_hull_meV_per_atom": 0, "magnetic_order": "none"}, "run_times": {"this_property": ["Our DFT code, r²SCAN single point with Bader charges (8 atoms, 630 k-points): 39 s on 4 vCPUs (AMD EPYC)."]}}